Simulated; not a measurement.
{"material": "P6₃/mmc InSe(0001) on Fm-3m YN(100)", "family": "junctions of semiconductors and insulators", "design": {"substrate": "YN", "film": "InSe", "fit": 1}, "method": "One abrupt interface between two stoichiometric slabs in vacuum, at 0 K, with the film strained to the substrate. Indices are on the axes of each space group's standard setting. Each crystal was relaxed beforehand in r²SCAN+rVV10 in VASP. The learned potential PET-MAD ranked its faces and endings, and with D3 chose the arrangement, and but for magnetic metals and some other magnets set the film's thinning and inner displacements and each slab's far face, which DFT holds as they are. r²SCAN+rVV10 in our DFT code (PAW, 480 eV, dipole correction) relaxed up to 6 Å on each side of the interface, and the same atoms of each slab alone, for up to three pairs of endings. The values are those of the pair with the highest work of separation less the cost of its two cuts, which is the potential's less what the bare slabs gain in DFT. Band edges are those of the unstrained bulk crystals in HSE06, plus any spin–orbit shift from r²SCAN in VASP, lined up by the atoms' potentials in each slab's middle, and followed to the interface along any field there.", "check_against_measurements": {"summary": "The valence offsets were compared with published measurements on 103 pairs, whatever face was measured, and the conduction offsets on 40, many of them derived from measured gaps. They were 0.91 and 0.93 eV off (root mean square). Half of the valence offsets were within 0.38 eV, but 19 missed by over 1 eV, and the worst by 3.9 eV. Sorted afterwards, those with a face that is said to be made neutral by a partly filled plane, or with a warning of a field, did no better than predicting no change, and those with a gap of over 6 eV were about 1.2 eV off. The work and the dipole are unchecked. About a fifth of the library was added after this comparison: most of its magnets, ordered alloys and semimetals, every crystal of over 24 atoms, and those with Pr, Nd or a noble gas.", "properties": {"valence offset": {"bar": "missed, with a mean error in a change of 0.92 eV, against a bar of 0.35 and 1.76 for predicting no change", "least_change_taken_as_resolved": "0.95 eV"}, "conduction offset": {"bar": "missed, with a mean error in a change of 0.70 eV, against a bar of 0.35 and 1.42 for predicting no change", "least_change_taken_as_resolved": "0.95 eV"}}}, "known_limit": "Our DFT code often warns that a k-mesh, which is shifted off Γ, lacks the crystal's symmetry. For 107 bulk crystals with that warning, the HSE06 gaps were within 0.1 eV of VASP's. Its effect on the slabs is untested.", "warnings": ["Nothing tests how far the two crystals would react in time, or whether this interface could be grown. Other faces, endings or oxygen contents can give very different values."], "caution": "Some of these results are doubtful; see the notes after them.", "substrate": {"formula": "YN", "space_group": "Fm-3m", "lattice_lengths_A": [4.887, 4.887, 4.887], "face": "(100)", "cells_in_the_ending": 1, "outer_planes_before_relaxing": "YN, YN at 2.4 Å", "on_the_relaxed_bare_face": "each element's outermost atom lies at a depth of 0.0 Å for Y and 0.0 Å for N", "hse06_gap_eV": 1.06, "r2scan_rvv10_gap_without_spin_orbit_coupling_eV": 0.55, "spin_orbit_coupling_included": true, "bare_ionisation_energy_eV": 3.98, "bare_electron_affinity_eV": 2.92}, "film": {"formula": "InSe", "space_group": "P6_3/mmc", "lattice_lengths_A": [4.026, 4.026, 16.911], "face": "(0001)", "cells_in_the_ending": 1, "outer_planes_before_relaxing": "Se, In at 1.3 Å", "on_the_relaxed_bare_face": "each element's outermost atom lies at a depth of 0.0 Å for Se and 1.2 Å for In", "note": "The lattice lengths are the unstrained crystal's, and the bare levels the strained film's.", "hse06_gap_eV": 1.12, "r2scan_rvv10_gap_without_spin_orbit_coupling_eV": 0.81, "spin_orbit_coupling_included": true, "bare_ionisation_energy_eV": 5.7, "bare_electron_affinity_eV": 4.58}, "fit": "5 cells of InSe(0001) on 6 of YN(100), with [1-100] along [011], in 71.6 Å² and 180 atoms; the film is strained by +3.0% and −0.9% in the plane and −0.6% along its normal", "values": {"valence_offset_eV": -1.02, "conduction_offset_eV": -0.96, "work_of_separation_J_per_m2": 0.49, "shortest_distance_across_A": 3.14, "interface_dipole_eV": 0.7, "alignment": "staggered (type II), with the lower conduction edge in InSe and the higher valence edge in YN"}, "standard_errors": {"valence_offset_eV": 0.2, "conduction_offset_eV": 0.2, "interface_dipole_eV": 0.2}, "definitions": {"valence_offset_eV": "The film's valence edge less the substrate's.", "conduction_offset_eV": "The film's conduction edge less the substrate's.", "work_of_separation_J_per_m2": "The energy to part the interface into two relaxed slabs, with the film still strained.", "shortest_distance_across_A": "The shortest distance between an atom of the substrate and one of the film.", "interface_dipole_eV": "How far joining raises the film's levels against the substrate's, from where a common vacuum level puts them.", "standard_errors": "Rough allowances for tied endings, a field in a slab, charge in r²SCAN's bands or a semimetal's gap on the k-mesh. They aren't statistical, and leave out the method's own error."}, "search": ["the learned potential PET-MAD, with D3's dispersion, relaxed 32 placings, and has a work of separation of 0.77 J/m² for this one", "YN ends, before relaxing and in one cell of its face, in YN, YN at 2.4 Å", "InSe ends, before relaxing and in one cell of its face, in Se, In at 1.3 Å"], "other_endings": [], "bonding": "shortest distance across 3.14 Å (Se–Y, the film's atom first); contacts within 1.17 times their covalent radii and 0.7 Å of both atoms' shortest: Se–Y 7.0 per nm² at 3.14–3.37 Å", "structure": {"cell_A": [[-6.911, 0.0, 0.0], [-3.455, -10.366, 0.0], [0.0, 0.0, 60.48]], "symbols": "Y N Y N Y N Y N Y N Y N Y N Y N Y N Y N Y N Y N Y N Y N Y N Y N Y N Y N Y N Y N Y N Y N Y N Y N Y N Y N Y N Y N Y N Y N Y N Y N Y N Y N Y N Y N Y N Y N Y N Y N Y N Y N Y N Y N Y N Y N Y N Y N Y N Y N Y N Y N Y N Y N Y N Y N Y N Y N Y N Y N Se In In Se Se In In Se Se In In Se Se In In Se Se In In Se Se In In Se Se In In Se Se In In Se Se In In Se Se In In Se Se In In Se Se In In Se Se In In Se Se In In Se Se In In Se", "substrate_atoms": 120, "positions_from_the_learned_potential_A": [[-5.18, -5.18, 6.68], [-3.46, -3.46, 6.71], [-6.91, -6.91, 9.06], [-5.19, -5.18, 9.04], [-5.18, -5.18, 11.51], [-3.46, -6.91, 11.51], [-3.46, -3.46, 13.95], [-5.18, -5.18, 13.95], [-5.18, -5.18, 16.4], [-6.91, -3.46, 16.4], [-6.91, -6.91, 18.84], [-5.18, -5.18, 18.84], [-5.18, -5.18, 21.28], [-3.46, -6.91, 21.28], [-6.91, -6.91, 23.73], [-5.18, -5.18, 23.73], [-5.18, -5.18, 26.19], [-6.91, -3.46, 26.2], [-6.91, -6.91, 28.62], [-5.18, -5.18, 28.5], [-5.18, -1.73, 6.68], [-3.46, -0.0, 6.71], [-6.91, -3.46, 9.06], [-5.19, -1.73, 9.04], [-5.18, -1.73, 11.51], [-3.46, -3.46, 11.51], [-3.46, -0.0, 13.95], [-5.18, -1.73, 13.95], [-5.18, -1.73, 16.4], [-6.91, -0.0, 16.4], [-6.91, -3.46, 18.84], [-5.18, -1.73, 18.84], [-5.18, -1.73, 21.28], [-3.46, -3.46, 21.28], [-6.91, -3.46, 23.73], [-5.18, -1.73, 23.73], [-5.18, -1.73, 26.19], [-0.0, -0.0, 26.2], [-6.91, -3.46, 28.61], [-5.18, -1.73, 28.5], [-8.64, -5.18, 6.68], [-6.92, -3.46, 6.71], [-3.45, -6.91, 9.06], [-1.73, -5.18, 9.04], [-1.73, -5.18, 11.51], [-6.91, -6.91, 11.51], [-6.91, -3.46, 13.95], [-1.73, -5.18, 13.95], [-1.73, -5.18, 16.4], [-3.46, -3.46, 16.4], [-3.46, -6.91, 18.84], [-1.73, -5.18, 18.84], [-1.73, -5.18, 21.28], [-6.91, -6.91, 21.28], [-3.46, -6.91, 23.73], [-1.73, -5.18, 23.73], [-8.64, -5.19, 26.19], [-3.46, -3.45, 26.18], [-3.45, -6.91, 28.62], [-1.73, -5.18, 28.5], [-1.73, -1.73, 6.68], [-0.0, -0.0, 6.71], [-3.45, -3.46, 9.06], [-1.73, -1.73, 9.04], [-1.73, -1.73, 11.51], [-6.91, -3.46, 11.51], [-0.0, -0.0, 13.95], [-1.73, -1.73, 13.95], [-1.73, -1.73, 16.4], [-3.46, -0.0, 16.4], [-3.46, -3.46, 18.84], [-1.73, -1.73, 18.84], [-1.73, -1.73, 21.28], [-6.91, -3.46, 21.28], [-3.46, -3.46, 23.73], [-1.73, -1.73, 23.73], [-1.73, -1.73, 26.2], [-6.91, -10.36, 26.18], [-3.46, -3.45, 28.62], [-1.73, -1.73, 28.5], [-5.18, -8.64, 6.68], [-3.46, -6.91, 6.71], [-6.91, -10.37, 9.06], [-5.19, -8.64, 9.04], [-5.18, -8.64, 11.51], [-0.0, 0.0, 11.51], [-3.46, -6.91, 13.95], [-5.18, -8.64, 13.95], [-5.18, -8.64, 16.4], [-6.91, -6.91, 16.4], [-3.46, 0.0, 18.84], [-5.18, -8.64, 18.84], [-5.18, -8.64, 21.28], [-0.0, 0.0, 21.28], [-3.46, 0.0, 23.73], [-5.18, -8.64, 23.73], [-5.18, -8.64, 26.2], [-6.91, -6.91, 26.2], [-6.91, -10.36, 28.63], [-5.18, -8.64, 28.51], [-8.64, -8.64, 6.68], [-6.92, -6.91, 6.71], [-10.36, -10.37, 9.06], [-8.64, -8.64, 9.04], [-8.64, -8.64, 11.51], [-3.46, 0.0, 11.51], [-6.91, -6.91, 13.95], [-8.64, -8.64, 13.95], [-8.64, -8.64, 16.4], [-3.46, -6.91, 16.4], [0.0, 0.0, 18.84], [-8.64, -8.64, 18.84], [-8.64, -8.64, 21.28], [-3.46, 0.0, 21.28], [0.0, 0.0, 23.73], [-8.64, -8.64, 23.73], [-8.64, -8.64, 26.2], [-3.46, -6.91, 26.18], [-6.91, -0.0, 28.62], [-8.64, -8.64, 28.51], [-3.4, -7.54, 53.8], [-9.19, -9.61, 52.56], [-9.19, -9.61, 49.76], [-3.4, -7.54, 48.52], [-9.21, -9.62, 45.4], [-3.42, -7.54, 44.15], [-3.42, -7.55, 41.35], [-9.21, -9.62, 40.11], [-3.41, -7.55, 36.99], [-9.2, -9.62, 35.77], [-9.16, -9.67, 32.96], [-3.37, -7.57, 31.69], [-6.85, -9.61, 53.8], [-2.28, -1.32, 52.56], [-2.28, -1.32, 49.76], [-6.86, -9.61, 48.52], [-2.3, -1.33, 45.4], [-6.87, -9.62, 44.15], [-6.87, -9.62, 41.35], [-2.3, -1.33, 40.11], [-6.86, -9.62, 36.99], [-2.29, -1.33, 35.77], [-2.24, -1.34, 32.97], [-6.83, -9.65, 31.69], [-3.4, -3.39, 53.8], [-2.28, -5.47, 52.56], [-2.28, -5.47, 49.76], [-3.4, -3.39, 48.52], [-2.3, -5.47, 45.4], [-3.42, -3.4, 44.15], [-3.42, -3.4, 41.35], [-2.3, -5.47, 40.11], [-3.41, -3.4, 36.99], [-2.29, -5.48, 35.77], [-2.24, -5.51, 32.97], [-3.36, -3.43, 31.7], [-6.85, -1.32, 53.8], [-5.73, -3.39, 52.56], [-5.74, -3.39, 49.76], [-6.86, -1.32, 48.52], [-5.75, -3.4, 45.4], [-6.87, -1.32, 44.15], [-6.87, -1.33, 41.35], [-5.75, -3.4, 40.11], [-6.86, -1.33, 36.99], [-5.75, -3.4, 35.77], [-5.71, -3.43, 32.95], [-6.84, -1.34, 31.64], [-6.85, -5.47, 53.8], [-5.73, -7.54, 52.56], [-5.74, -7.54, 49.76], [-6.86, -5.47, 48.52], [-5.75, -7.55, 45.4], [-6.87, -5.47, 44.15], [-6.87, -5.47, 41.35], [-5.75, -7.55, 40.11], [-6.86, -5.48, 36.99], [-5.75, -7.55, 35.77], [-5.71, -7.55, 32.96], [-6.84, -5.51, 31.64]], "relaxed_positions_A": [[-5.18, -5.18, 6.68], [-3.46, -3.46, 6.71], [-6.91, -6.91, 9.06], [-5.19, -5.18, 9.04], [-5.18, -5.18, 11.51], [-3.46, -6.91, 11.51], [-3.46, -3.46, 13.95], [-5.18, -5.18, 13.95], [-5.18, -5.18, 16.4], [-6.91, -3.46, 16.4], [-6.91, -6.91, 18.84], [-5.18, -5.18, 18.84], [-5.18, -5.18, 21.28], [-3.46, -6.91, 21.28], [-6.91, -6.91, 23.73], [-5.18, -5.18, 23.73], [-5.18, -5.18, 26.18], [-6.91, -3.46, 26.2], [-6.91, -6.91, 28.58], [-5.18, -5.18, 28.5], [-5.18, -1.73, 6.68], [-3.46, -0.0, 6.71], [-6.91, -3.46, 9.06], [-5.19, -1.73, 9.04], [-5.18, -1.73, 11.51], [-3.46, -3.46, 11.51], [-3.46, 0.0, 13.95], [-5.18, -1.73, 13.95], [-5.18, -1.73, 16.4], [-6.91, 0.0, 16.4], [-6.91, -3.46, 18.84], [-5.18, -1.73, 18.84], [-5.18, -1.73, 21.28], [-3.46, -3.46, 21.28], [-6.91, -3.46, 23.73], [-5.18, -1.73, 23.73], [-5.18, -1.73, 26.18], [-0.0, -0.0, 26.19], [-6.91, -3.46, 28.57], [-5.18, -1.73, 28.5], [-8.64, -5.18, 6.68], [-6.92, -3.46, 6.71], [-3.45, -6.91, 9.06], [-1.73, -5.18, 9.04], [-1.73, -5.18, 11.51], [-6.91, -6.91, 11.51], [-6.91, -3.46, 13.95], [-1.73, -5.18, 13.95], [-1.73, -5.18, 16.4], [-3.46, -3.46, 16.4], [-3.46, -6.91, 18.84], [-1.73, -5.18, 18.84], [-1.73, -5.18, 21.28], [-6.91, -6.91, 21.28], [-3.46, -6.91, 23.73], [-1.73, -5.18, 23.73], [-8.64, -5.18, 26.18], [-3.46, -3.46, 26.17], [-3.46, -6.91, 28.58], [-1.73, -5.18, 28.5], [-1.73, -1.73, 6.68], [-0.0, -0.0, 6.71], [-3.45, -3.46, 9.06], [-1.73, -1.73, 9.04], [-1.73, -1.73, 11.51], [-6.91, -3.46, 11.51], [0.0, 0.0, 13.95], [-1.73, -1.73, 13.95], [-1.73, -1.73, 16.4], [-3.46, 0.0, 16.4], [-3.46, -3.46, 18.84], [-1.73, -1.73, 18.84], [-1.73, -1.73, 21.28], [-6.91, -3.46, 21.28], [-3.46, -3.46, 23.73], [-1.73, -1.73, 23.73], [-1.73, -1.73, 26.18], [-6.91, -10.36, 26.18], [-3.46, -3.46, 28.58], [-1.73, -1.73, 28.5], [-5.18, -8.64, 6.68], [-3.46, -6.91, 6.71], [-6.91, -10.37, 9.06], [-5.19, -8.64, 9.04], [-5.18, -8.64, 11.51], [0.0, 0.0, 11.51], [-3.46, -6.91, 13.95], [-5.18, -8.64, 13.95], [-5.18, -8.64, 16.4], [-6.91, -6.91, 16.4], [-3.46, 0.0, 18.84], [-5.18, -8.64, 18.84], [-5.18, -8.64, 21.28], [0.0, 0.0, 21.28], [-3.46, 0.0, 23.73], [-5.18, -8.64, 23.73], [-5.18, -8.64, 26.18], [-6.91, -6.91, 26.19], [-6.91, -10.36, 28.58], [-5.18, -8.64, 28.5], [-8.64, -8.64, 6.68], [-6.92, -6.91, 6.71], [-10.36, -10.37, 9.06], [-8.64, -8.64, 9.04], [-8.64, -8.64, 11.51], [-3.46, 0.0, 11.51], [-6.91, -6.91, 13.95], [-8.64, -8.64, 13.95], [-8.64, -8.64, 16.4], [-3.46, -6.91, 16.4], [0.0, 0.0, 18.84], [-8.64, -8.64, 18.84], [-8.64, -8.64, 21.28], [-3.46, 0.0, 21.28], [0.0, 0.0, 23.73], [-8.64, -8.64, 23.73], [-8.64, -8.64, 26.18], [-3.46, -6.91, 26.18], [-6.91, -0.01, 28.58], [-8.64, -8.64, 28.51], [-3.4, -7.55, 53.77], [-9.19, -9.63, 52.53], [-9.2, -9.62, 49.73], [-3.41, -7.55, 48.48], [-9.21, -9.63, 45.36], [-3.42, -7.56, 44.12], [-3.42, -7.56, 41.32], [-9.21, -9.63, 40.08], [-3.41, -7.56, 36.96], [-9.2, -9.63, 35.73], [-9.16, -9.67, 32.94], [-3.37, -7.57, 31.69], [-6.86, -9.63, 53.77], [-2.28, -1.33, 52.53], [-2.29, -1.33, 49.73], [-6.86, -9.62, 48.48], [-2.3, -1.34, 45.36], [-6.88, -9.63, 44.12], [-6.88, -9.63, 41.32], [-2.3, -1.34, 40.08], [-6.86, -9.64, 36.96], [-2.29, -1.34, 35.73], [-2.23, -1.32, 32.94], [-6.83, -9.63, 31.69], [-3.4, -3.41, 53.77], [-2.28, -5.48, 52.53], [-2.29, -5.48, 49.73], [-3.41, -3.4, 48.48], [-2.3, -5.48, 45.36], [-3.42, -3.41, 44.12], [-3.42, -3.41, 41.32], [-2.3, -5.49, 40.08], [-3.41, -3.42, 36.96], [-2.29, -5.49, 35.73], [-2.23, -5.51, 32.94], [-3.36, -3.42, 31.72], [-6.86, -1.33, 53.77], [-5.74, -3.41, 52.53], [-5.74, -3.41, 49.73], [-6.86, -1.33, 48.48], [-5.76, -3.41, 45.36], [-6.88, -1.34, 44.12], [-6.88, -1.34, 41.32], [-5.76, -3.41, 40.08], [-6.86, -1.34, 36.96], [-5.75, -3.42, 35.73], [-5.71, -3.42, 32.93], [-6.84, -1.34, 31.64], [-6.86, -5.48, 53.77], [-5.74, -7.55, 52.53], [-5.74, -7.55, 49.73], [-6.86, -5.48, 48.48], [-5.76, -7.56, 45.36], [-6.88, -5.48, 44.12], [-6.88, -5.49, 41.32], [-5.76, -7.56, 40.08], [-6.86, -5.49, 36.96], [-5.75, -7.57, 35.73], [-5.71, -7.53, 32.94], [-6.84, -5.49, 31.63]], "largest_force_eV_per_A": 0.016}, "notes_on_the_results": {"warnings": ["The slab of InSe carries a field, by which its levels are put 0.14 eV lower at the interface than in its middle. The values are less sure for that.", "In r²SCAN's narrower gaps the two crystals' bands overlap, so charge that passes between them may make the offsets too small."]}, "run_times": ["structure search with the learned potential PET-MAD and D3 (180 atoms): 179 s on 16 vCPUs (AMD EPYC).", "r²SCAN+rVV10 potentials and edges of a bulk crystal in our DFT code, 2 runs (2 to 8 atoms): 4 to 8 s each on 16 vCPUs (AMD EPYC, Intel Xeon).", "HSE06 band edges of a bulk crystal in our DFT code, 2 runs (2 to 8 atoms): 5 to 14 s each on 16 vCPUs (AMD EPYC, Intel Xeon).", "r²SCAN+rVV10 relaxation of a slab in our DFT code, 3 runs (60 to 180 atoms): 43 to 1,066 s each on 16 vCPUs (AMD EPYC).", "r²SCAN+rVV10 single point of a slab in our DFT code, 3 runs (60 to 180 atoms): 77 to 350 s each on 16 vCPUs (AMD EPYC, Intel Xeon)."]}